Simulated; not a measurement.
{"material": "Pnnm CaBr₂(110) on Pn-3m SiC₂N₄(110)", "family": "junctions of semiconductors and insulators", "design": {"substrate": "SiC2N4", "film": "CaBr2", "fit": 1}, "method": "One abrupt interface between two stoichiometric slabs in vacuum, at 0 K, with the film strained to the substrate. Indices are on the axes of each space group's standard setting. Each crystal was relaxed beforehand in r²SCAN+rVV10 in VASP. The learned potential PET-MAD ranked its faces and endings, and with D3 chose the arrangement, and but for magnetic metals and some other magnets set the film's thinning and inner displacements and each slab's far face, which DFT holds as they are. r²SCAN+rVV10 in our DFT code (PAW, 480 eV, dipole correction) relaxed up to 6 Å on each side of the interface, and the same atoms of each slab alone, for up to three pairs of endings. The values are those of the pair with the highest work of separation less the cost of its two cuts, which is the potential's less what the bare slabs gain in DFT. That pair's bare substrate is then looked up in a table, made once beforehand, of the slabs that this library's calculations relaxed for the same cut of that face. The lowest in the same cell and on the same k-mesh is taken, unless one on another mesh, or in a smaller cell that tiles this one, is clearly lower. Any with more paired anions is passed over. Here that gives none that is over 0.05 J/m² lower than the search's own. The bare film is the search's own, and may not be its lowest. The film is then joined to the relaxed bare substrate again, as it is wherever under 0.5 J/m² of work is left. On that build the new cell ends 0.16 J/m² below the first, so it's reported, and its positions from the learned potential are that placing's. The single points of both bare slabs are then that build's too, as are the bulk runs that line the slabs up. HSE06's edges are from an earlier build, and keep the places that they have there against the middle of r²SCAN+rVV10's gap. Band edges are those of the unstrained bulk crystals in HSE06, plus any spin–orbit shift, lined up by the atoms' potentials in each slab's middle, and followed to the interface along any field there. The spin–orbit shifts of CaBr₂ are from r²SCAN in VASP.", "check_against_measurements": {"summary": "The valence offsets were compared with published measurements on 103 pairs, whatever face was measured, and the conduction offsets on 40, many of them derived from measured gaps. They were 0.91 and 0.93 eV off (root mean square). Half of the valence offsets were within 0.38 eV, but 19 missed by over 1 eV, and the worst by 3.9 eV. Sorted afterwards, those with a face that is said to be made neutral by a partly filled plane, or with a warning of a field, did no better than predicting no change, and those with a gap of over 6 eV were about 1.2 eV off. The work and the dipole are unchecked. About a fifth of the library was added after this comparison: most of its magnets, ordered alloys and semimetals, every crystal of over 24 atoms, and those with Pr, Nd or a noble gas.", "properties": {"valence offset": {"bar": "missed, with a mean error in a change of 0.92 eV, against a bar of 0.35 and 1.76 for predicting no change", "least_change_taken_as_resolved": "0.95 eV"}, "conduction offset": {"bar": "missed, with a mean error in a change of 0.70 eV, against a bar of 0.35 and 1.42 for predicting no change", "least_change_taken_as_resolved": "0.95 eV"}}}, "warnings": ["Nothing tests how far the two crystals would react in time, or whether this interface could be grown. Other faces, endings or oxygen contents can give very different values."], "caution": "Some of these results are doubtful; see the notes after them.", "substrate": {"formula": "SiC2N4", "space_group": "Pn-3m", "lattice_lengths_A": [6.639, 6.639, 6.639], "face": "(110)", "cells_in_the_ending": 1, "outer_planes_before_relaxing": "N, C at 1.0 Å, N at 2.0 Å (the cut goes through a plane of N₂, and leaves it partly filled, with N)", "on_the_relaxed_bare_face": "each element's outermost atom lies at a depth of 0.0 Å for N, 0.1 Å for C and 1.1 Å for Si", "hse06_gap_eV": 5.56, "r2scan_rvv10_gap_without_spin_orbit_coupling_eV": 4.79, "spin_orbit_coupling_included": false, "bare_ionisation_energy_eV": 7.37, "bare_electron_affinity_eV": 1.8}, "film": {"formula": "CaBr2", "space_group": "Pnnm", "lattice_lengths_A": [6.596, 6.896, 4.333], "face": "(110)", "cells_in_the_ending": 1, "outer_planes_before_relaxing": "Br, Ca₂Br at 1.8 Å, Br at 2.1 Å", "on_the_relaxed_bare_face": "each element's outermost atom lies at a depth of 0.0 Å for Br and 1.7 Å for Ca", "note": "The lattice lengths are the unstrained crystal's, and the bare levels the strained film's.", "hse06_gap_eV": 5.89, "r2scan_rvv10_gap_without_spin_orbit_coupling_eV": 5.06, "spin_orbit_coupling_included": true, "bare_ionisation_energy_eV": 8.11, "bare_electron_affinity_eV": 2.23}, "fit": "3 cells of CaBr₂(110) on 2 of SiC₂N₄(110), with [1-10] along [1-10], in 124.7 Å² and 184 atoms; the film is strained by +2.1% and −1.6% in the plane and −0.5% along its normal", "values": {"valence_offset_eV": -0.64, "conduction_offset_eV": -0.32, "work_of_separation_J_per_m2": 0.1, "shortest_distance_across_A": 3.36, "interface_dipole_eV": 0.1, "alignment": "staggered (type II), with the lower conduction edge in CaBr₂ and the higher valence edge in SiC₂N₄"}, "standard_errors": {}, "definitions": {"valence_offset_eV": "The film's valence edge less the substrate's.", "conduction_offset_eV": "The film's conduction edge less the substrate's.", "work_of_separation_J_per_m2": "The energy to part the interface into two relaxed slabs, with the film still strained.", "shortest_distance_across_A": "The shortest distance between an atom of the substrate and one of the film.", "interface_dipole_eV": "How far joining raises the film's levels against the substrate's, from where a common vacuum level puts them."}, "search": ["the learned potential PET-MAD, with D3's dispersion, relaxed 32 placings, and has a work of separation of 0.03 J/m² for the first joined cell, against its own bare slabs", "SiC₂N₄ ends, before relaxing and in one cell of its face, in N, C at 1.0 Å, N at 2.0 Å (the cut goes through a plane of N₂, and leaves it partly filled, with N)", "CaBr₂ ends, before relaxing and in one cell of its face, in Br, Ca₂Br at 1.8 Å, Br at 2.1 Å"], "other_endings": [], "bonding": "shortest distance across 3.36 Å (Br–N, the film's atom first); contacts within 1.17 times their covalent radii and 0.7 Å of both atoms' shortest: none", "structure": {"cell_A": [[0.0, 9.39, 0.0], [-13.279, 0.0, 0.0], [0.0, 0.0, 51.2]], "symbols": "N C N Si Si C C N N N N N N C C N N Si Si C C N N N N N N C C N N Si Si C C N N N N N N C C N N Si Si C C N N N N N C N N C N Si Si C C N N N N N N C C N N Si Si C C N N N N N N C C N N Si Si C C N N N N N N C C N N Si Si C C N N N N N C N Br Br Ca Ca Br Br Br Br Ca Ca Br Br Br Br Ca Ca Br Br Br Br Ca Ca Br Br Br Br Ca Ca Br Br Br Br Ca Ca Br Br Br Br Ca Ca Br Br Br Br Ca Ca Br Br Br Br Ca Ca Br Br Br Br Ca Ca Br Br Br Br Ca Ca Br Br Br Br Ca Ca Br Br", "substrate_atoms": 112, "positions_from_the_learned_potential_A": [[-4.8, 4.97, 6.65], [-5.18, 5.06, 7.77], [-5.51, 5.14, 8.99], [-6.69, 5.15, 10.1], [-2.95, 0.44, 10.63], [-1.91, 7.36, 10.23], [-1.57, 2.67, 9.99], [-2.76, 8.24, 10.47], [-1.18, 6.46, 10.01], [-1.98, 1.5, 9.88], [-1.09, 3.74, 10.06], [-4.21, 1.0, 11.53], [-6.12, 5.23, 11.69], [-4.94, 0.45, 12.35], [-5.18, 4.98, 12.41], [-5.67, 0.0, 13.16], [-4.29, 4.69, 13.16], [-6.64, 0.0, 14.53], [-3.32, 4.69, 14.53], [-1.66, 2.35, 14.53], [-1.66, 7.04, 14.53], [-2.35, 3.33, 14.53], [-0.97, 1.37, 14.53], [-2.35, 6.06, 14.53], [-0.97, 8.02, 14.53], [-4.29, 4.69, 15.89], [-5.67, 0.0, 15.89], [-4.98, 4.69, 16.87], [-4.98, 0.0, 16.87], [-5.67, 4.69, 17.85], [-4.29, 0.0, 17.85], [-6.64, 4.69, 19.22], [-3.32, 0.0, 19.22], [-1.66, 7.04, 19.22], [-1.66, 2.35, 19.22], [-2.35, 8.02, 19.22], [-0.97, 6.06, 19.22], [-2.35, 1.37, 19.22], [-0.97, 3.33, 19.22], [-4.31, 0.01, 20.59], [-5.65, 4.69, 20.59], [-5.32, 9.15, 21.18], [-4.72, 5.2, 21.15], [-6.35, 8.9, 21.77], [-3.77, 5.71, 21.7], [-7.0, 8.84, 23.34], [-3.05, 5.83, 23.24], [-2.07, 3.26, 23.38], [-1.31, 7.97, 23.42], [-2.56, 4.3, 23.75], [-1.64, 2.19, 23.04], [-1.73, 6.87, 23.12], [-0.84, 9.02, 23.76], [-5.85, 8.18, 24.41], [-5.02, 7.3, 24.34], [-4.18, 6.43, 24.36], [-11.44, 4.97, 6.65], [-11.82, 5.06, 7.77], [-12.14, 5.14, 8.99], [-0.05, 5.15, 10.1], [-9.59, 0.44, 10.63], [-8.55, 7.36, 10.23], [-8.21, 2.67, 9.99], [-9.4, 8.24, 10.47], [-7.82, 6.46, 10.01], [-8.62, 1.5, 9.88], [-7.73, 3.74, 10.06], [-10.85, 1.0, 11.53], [-12.75, 5.23, 11.69], [-11.58, 0.45, 12.35], [-11.82, 4.98, 12.41], [-12.31, 0.0, 13.16], [-10.92, 4.69, 13.16], [0.0, 0.0, 14.53], [-9.96, 4.69, 14.53], [-8.3, 2.35, 14.53], [-8.3, 7.04, 14.53], [-8.99, 3.33, 14.53], [-7.61, 1.37, 14.53], [-8.99, 6.06, 14.53], [-7.61, 8.02, 14.53], [-10.92, 4.69, 15.89], [-12.31, 0.0, 15.89], [-11.62, 4.69, 16.87], [-11.62, 0.0, 16.87], [-12.31, 4.69, 17.85], [-10.92, 0.0, 17.85], [0.0, 4.69, 19.22], [-9.96, 0.0, 19.22], [-8.3, 7.04, 19.22], [-8.3, 2.35, 19.22], [-8.99, 8.02, 19.22], [-7.61, 6.06, 19.22], [-8.99, 1.37, 19.22], [-7.61, 3.33, 19.22], [-10.95, 9.38, 20.59], [-12.3, 4.71, 20.6], [-11.91, 0.48, 21.13], [-11.27, 4.45, 21.16], [-12.88, 0.96, 21.67], [-10.23, 4.19, 21.73], [-0.32, 1.14, 23.2], [-9.62, 4.14, 23.31], [-7.83, 2.08, 23.57], [-8.79, 6.77, 23.55], [-8.21, 3.19, 23.31], [-7.37, 1.0, 23.87], [-9.25, 5.7, 23.84], [-8.4, 7.89, 23.3], [-12.47, 1.75, 24.31], [-11.62, 2.62, 24.29], [-10.78, 3.49, 24.36], [-9.99, 5.46, 44.55], [-7.77, 8.85, 43.37], [-9.99, 1.19, 42.62], [-7.77, 5.88, 42.84], [-7.78, 2.98, 42.27], [-9.99, 6.22, 40.88], [-9.99, 0.72, 39.85], [-7.77, 3.91, 38.26], [-9.99, 5.76, 38.02], [-7.77, 1.07, 38.02], [-7.77, 7.61, 37.78], [-9.99, 1.22, 36.14], [-9.99, 5.4, 35.16], [-7.77, 8.4, 33.52], [-9.99, 0.86, 33.28], [-7.77, 5.55, 33.28], [-7.77, 2.7, 33.03], [-9.99, 5.9, 31.44], [-9.98, 0.39, 30.42], [-7.77, 3.64, 29.01], [-9.99, 5.44, 28.68], [-7.77, 0.74, 28.45], [-7.78, 7.16, 27.92], [-9.98, 1.16, 26.75], [-5.56, 5.46, 44.55], [-3.35, 8.85, 43.37], [-5.56, 1.19, 42.62], [-3.35, 5.88, 42.84], [-3.35, 2.98, 42.27], [-5.56, 6.22, 40.88], [-5.56, 0.72, 39.85], [-3.35, 3.91, 38.26], [-5.56, 5.76, 38.02], [-3.35, 1.07, 38.02], [-3.35, 7.61, 37.78], [-5.56, 1.22, 36.14], [-5.56, 5.4, 35.16], [-3.35, 8.4, 33.52], [-5.56, 0.86, 33.28], [-3.35, 5.55, 33.28], [-3.35, 2.7, 33.03], [-5.56, 5.9, 31.44], [-5.56, 0.39, 30.42], [-3.35, 3.64, 29.01], [-5.56, 5.44, 28.68], [-3.34, 0.74, 28.45], [-3.35, 7.16, 27.92], [-5.56, 1.16, 26.75], [-1.13, 5.46, 44.55], [-12.2, 8.85, 43.37], [-1.14, 1.19, 42.62], [-12.2, 5.88, 42.84], [-12.2, 2.98, 42.27], [-1.13, 6.22, 40.88], [-1.13, 0.72, 39.85], [-12.2, 3.91, 38.26], [-1.13, 5.76, 38.02], [-12.2, 1.07, 38.02], [-12.2, 7.61, 37.78], [-1.13, 1.22, 36.14], [-1.13, 5.4, 35.16], [-12.2, 8.4, 33.52], [-1.13, 0.86, 33.28], [-12.2, 5.55, 33.28], [-12.2, 2.7, 33.03], [-1.13, 5.9, 31.44], [-1.13, 0.39, 30.42], [-12.2, 3.64, 29.01], [-1.13, 5.44, 28.68], [-12.2, 0.74, 28.45], [-12.2, 7.16, 27.92], [-1.13, 1.16, 26.75]], "relaxed_positions_A": [[-4.8, 4.97, 6.65], [-5.18, 5.06, 7.77], [-5.51, 5.14, 8.99], [-6.69, 5.15, 10.1], [-2.95, 0.44, 10.63], [-1.91, 7.36, 10.23], [-1.57, 2.67, 9.99], [-2.76, 8.24, 10.47], [-1.18, 6.46, 10.01], [-1.98, 1.5, 9.88], [-1.09, 3.74, 10.06], [-4.21, 1.0, 11.53], [-6.12, 5.23, 11.69], [-4.94, 0.45, 12.35], [-5.18, 4.98, 12.41], [-5.67, 0.0, 13.16], [-4.29, 4.69, 13.16], [-6.64, 0.0, 14.53], [-3.32, 4.69, 14.53], [-1.66, 2.35, 14.53], [-1.66, 7.04, 14.53], [-2.35, 3.33, 14.53], [-0.97, 1.37, 14.53], [-2.35, 6.06, 14.53], [-0.97, 8.02, 14.53], [-4.29, 4.69, 15.89], [-5.67, 0.0, 15.89], [-4.98, 4.69, 16.87], [-4.98, 0.0, 16.87], [-5.67, 4.69, 17.85], [-4.29, 0.0, 17.85], [-6.64, 4.69, 19.22], [-3.32, 0.0, 19.22], [-1.66, 7.04, 19.22], [-1.66, 2.35, 19.22], [-2.35, 8.02, 19.22], [-0.97, 6.06, 19.22], [-2.35, 1.37, 19.22], [-0.97, 3.33, 19.22], [-4.31, 0.01, 20.59], [-5.65, 4.69, 20.59], [-5.33, 9.13, 21.15], [-4.71, 5.16, 21.18], [-6.38, 8.87, 21.72], [-3.75, 5.61, 21.76], [-7.01, 8.83, 23.29], [-3.07, 5.76, 23.31], [-2.08, 3.21, 23.46], [-1.31, 7.91, 23.43], [-2.57, 4.24, 23.87], [-1.64, 2.15, 23.08], [-1.76, 6.81, 23.21], [-0.79, 8.97, 23.69], [-5.86, 8.15, 24.34], [-5.05, 7.25, 24.33], [-4.24, 6.35, 24.4], [-11.44, 4.97, 6.65], [-11.82, 5.06, 7.77], [-12.14, 5.14, 8.99], [-0.05, 5.15, 10.1], [-9.59, 0.44, 10.63], [-8.55, 7.36, 10.23], [-8.21, 2.67, 9.99], [-9.4, 8.24, 10.47], [-7.82, 6.46, 10.01], [-8.62, 1.5, 9.88], [-7.73, 3.74, 10.06], [-10.85, 1.0, 11.53], [-12.75, 5.23, 11.69], [-11.58, 0.45, 12.35], [-11.82, 4.98, 12.41], [-12.31, 0.0, 13.16], [-10.92, 4.69, 13.16], [0.0, 0.0, 14.53], [-9.96, 4.69, 14.53], [-8.3, 2.35, 14.53], [-8.3, 7.04, 14.53], [-8.99, 3.33, 14.53], [-7.61, 1.37, 14.53], [-8.99, 6.06, 14.53], [-7.61, 8.02, 14.53], [-10.92, 4.69, 15.89], [-12.31, 0.0, 15.89], [-11.62, 4.69, 16.87], [-11.62, 0.0, 16.87], [-12.31, 4.69, 17.85], [-10.92, 0.0, 17.85], [0.0, 4.69, 19.22], [-9.96, 0.0, 19.22], [-8.3, 7.04, 19.22], [-8.3, 2.35, 19.22], [-8.99, 8.02, 19.22], [-7.61, 6.06, 19.22], [-8.99, 1.37, 19.22], [-7.61, 3.33, 19.22], [-10.97, 9.38, 20.58], [-12.29, 4.7, 20.59], [-11.95, 0.48, 21.08], [-11.27, 4.49, 21.19], [-12.95, 0.95, 21.58], [-10.23, 4.28, 21.78], [-0.32, 1.1, 23.14], [-9.66, 4.18, 23.38], [-7.87, 2.07, 23.58], [-8.8, 6.78, 23.6], [-8.29, 3.19, 23.4], [-7.39, 0.99, 23.81], [-9.25, 5.72, 23.96], [-8.42, 7.88, 23.27], [-12.39, 1.71, 24.17], [-11.64, 2.65, 24.25], [-10.88, 3.59, 24.4], [-9.98, 5.53, 44.5], [-7.77, 8.93, 43.32], [-9.98, 1.26, 42.57], [-7.76, 5.96, 42.8], [-7.77, 3.06, 42.23], [-9.98, 6.3, 40.83], [-9.98, 0.79, 39.81], [-7.77, 3.99, 38.22], [-9.98, 5.83, 37.97], [-7.77, 1.14, 37.97], [-7.77, 7.68, 37.73], [-9.98, 1.29, 36.1], [-9.98, 5.47, 35.11], [-7.77, 8.47, 33.48], [-9.98, 0.93, 33.23], [-7.77, 5.63, 33.23], [-7.77, 2.78, 32.99], [-9.98, 5.92, 31.37], [-9.97, 0.44, 30.38], [-7.82, 3.65, 28.9], [-9.98, 5.51, 28.58], [-7.74, 0.74, 28.42], [-7.71, 7.19, 27.86], [-9.95, 0.93, 26.68], [-5.55, 5.53, 44.5], [-3.34, 8.93, 43.32], [-5.55, 1.26, 42.57], [-3.34, 5.96, 42.8], [-3.34, 3.06, 42.23], [-5.55, 6.3, 40.83], [-5.55, 0.79, 39.81], [-3.34, 3.99, 38.22], [-5.55, 5.83, 37.97], [-3.34, 1.14, 37.97], [-3.34, 7.68, 37.73], [-5.55, 1.29, 36.1], [-5.55, 5.47, 35.11], [-3.34, 8.47, 33.48], [-5.55, 0.93, 33.23], [-3.34, 5.63, 33.23], [-3.34, 2.78, 32.99], [-5.56, 5.91, 31.37], [-5.58, 0.41, 30.41], [-3.33, 3.64, 29.03], [-5.54, 5.4, 28.6], [-3.35, 0.75, 28.5], [-3.34, 7.19, 27.96], [-5.5, 1.29, 26.77], [-1.12, 5.53, 44.5], [-12.19, 8.93, 43.32], [-1.13, 1.26, 42.57], [-12.19, 5.96, 42.8], [-12.2, 3.06, 42.23], [-1.13, 6.3, 40.83], [-1.13, 0.79, 39.81], [-12.19, 3.99, 38.22], [-1.13, 5.83, 37.97], [-12.19, 1.14, 37.97], [-12.19, 7.68, 37.73], [-1.13, 1.29, 36.1], [-1.13, 5.47, 35.11], [-12.19, 8.47, 33.48], [-1.13, 0.93, 33.23], [-12.19, 5.63, 33.23], [-12.19, 2.78, 32.99], [-1.12, 5.93, 31.39], [-1.1, 0.43, 30.41], [-12.15, 3.65, 28.87], [-1.13, 5.43, 28.63], [-12.19, 0.74, 28.41], [-12.24, 7.2, 27.9], [-1.18, 1.2, 26.77]], "largest_force_eV_per_A": 0.051}, "notes_on_the_results": {"warnings": ["Alone, the slab of SiC₂N₄ has states deep in its gap, as a face that isn't fully reconstructed does. Its bare levels, the dipole and the work may therefore be far from a real surface's, and so may the line-up where the crystals hardly bond.", "The joined cell has rearranged, moving an atom of N in SiC₂N₄ by 3.8 Å, and another search could end elsewhere.", "Alone, the slab of SiC₂N₄ has rearranged, moving an atom of N by 3.8 Å, much as in the joined cell. Its bare levels are that slab's, and the work is measured against it.", "The comparison with measurements had each search's own bare slabs and joined cell, so it doesn't test a work that is found this way."]}, "run_times": ["structure search with the learned potential PET-MAD and D3 (184 atoms): 1,076 s on 16 vCPUs (AMD EPYC).", "r²SCAN+rVV10 potentials and edges of a bulk crystal in our DFT code, 2 runs (6 to 14 atoms): 4 to 5 s each on 16 vCPUs (AMD EPYC).", "HSE06 band edges of a bulk crystal in our DFT code, 2 runs (6 to 14 atoms): 7 s each on 16 vCPUs (AMD EPYC).", "r²SCAN+rVV10 relaxation of a slab in our DFT code, 4 runs (72 to 184 atoms): 61 to 888 s each on 16 vCPUs (Intel Xeon).", "r²SCAN+rVV10 single point of a slab in our DFT code, 3 runs (72 to 184 atoms): 36 to 263 s each on 16 vCPUs (Intel Xeon).", "r²SCAN+rVV10 single point of a slab in our DFT code, 2 runs (184 atoms): 97 to 140 s each on 16 vCPUs (AMD EPYC, Intel Xeon).", "r²SCAN+rVV10 single point of a slab in our DFT code, 2 runs (72 to 112 atoms): 26 to 69 s each on 8 vCPUs (AMD EPYC).", "potentials and band edges of a bulk crystal in our DFT code, in r²SCAN+rVV10, 2 runs (6 to 14 atoms): 5 to 11 s each on 16 vCPUs (AMD EPYC, Intel Xeon).", "search of a film's placings with the learned potential PET-MAD and D3 (184 atoms): 122 s on 16 vCPUs (AMD EPYC).", "r²SCAN+rVV10 relaxation of a slab in our DFT code (184 atoms): 141 s on 32 vCPUs (AMD EPYC).", "HSE06 band edges of SiC₂N₄, at listed points and over the zone, in our DFT code (14 atoms): 13 s on 16 vCPUs (AMD EPYC).", "HSE06 band edges of CaBr₂, at listed points and over the zone, in our DFT code (6 atoms): 12 s on 16 vCPUs (AMD EPYC)."]}